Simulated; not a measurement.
{"material": "P-4m2 Ga₂AsP(100) [zincblende (110)] on F-43m GaP(110)", "family": "junctions of semiconductors and insulators", "design": {"substrate": "GaP", "film": "Ga2AsP", "fit": 1}, "method": "One abrupt interface between two stoichiometric slabs in vacuum, at 0 K, with the film strained to the substrate. Indices are on the axes of each space group's standard setting. Each crystal was relaxed beforehand in r²SCAN+rVV10 in VASP. The learned potential PET-MAD ranked its faces and endings, and with D3 chose the arrangement, and but for magnetic metals and some other magnets set the film's thinning and inner displacements and each slab's far face, which DFT holds as they are. r²SCAN+rVV10 in our DFT code (PAW, 480 eV, dipole correction) relaxed up to 6 Å on each side of the interface, and the same atoms of each slab alone, for up to three pairs of endings. The values are those of the pair with the highest work of separation less the cost of its two cuts, which is the potential's less what the bare slabs gain in DFT. Band edges are those of the unstrained bulk crystals in HSE06, plus any spin–orbit shift from r²SCAN in VASP, lined up by the atoms' potentials in each slab's middle, and followed to the interface along any field there.", "check_against_measurements": {"summary": "The valence offsets were compared with published measurements on 103 pairs, whatever face was measured, and the conduction offsets on 40, many of them derived from measured gaps. They were 0.91 and 0.93 eV off (root mean square). Half of the valence offsets were within 0.38 eV, but 19 missed by over 1 eV, and the worst by 3.9 eV. Sorted afterwards, those with a face that is said to be made neutral by a partly filled plane, or with a warning of a field, did no better than predicting no change, and those with a gap of over 6 eV were about 1.2 eV off. The work and the dipole are unchecked. About a fifth of the library was added after this comparison: most of its magnets, ordered alloys and semimetals, every crystal of over 24 atoms, and those with Pr, Nd or a noble gas.", "properties": {"valence offset": {"bar": "missed, with a mean error in a change of 0.92 eV, against a bar of 0.35 and 1.76 for predicting no change", "least_change_taken_as_resolved": "0.95 eV"}, "conduction offset": {"bar": "missed, with a mean error in a change of 0.70 eV, against a bar of 0.35 and 1.42 for predicting no change", "least_change_taken_as_resolved": "0.95 eV"}}}, "known_limit": "Our DFT code often warns that a k-mesh, which is shifted off Γ, lacks the crystal's symmetry. For 107 bulk crystals with that warning, the HSE06 gaps were within 0.1 eV of VASP's. Its effect on the slabs is untested.", "warnings": ["Under this face, Ga₂AsP's ordered cell has planes with unlike shares of As and P, where a random alloy's are alike. So its bare levels and the values belong to this ordering and ending, and needn't be the alloy's.", "Ga₂AsP is a small ordered cell, which stands for a crystal whose mixed atoms are usually disordered. Its gap and band edges may differ from a random one's by a few tenths of an eV.", "Nothing tests how far the two crystals would react in time, or whether this interface could be grown. Other faces, endings or oxygen contents can give very different values."], "substrate": {"formula": "GaP", "space_group": "F-43m", "lattice_lengths_A": [5.434, 5.434, 5.434], "face": "(110)", "cells_in_the_ending": 1, "outer_planes_before_relaxing": "GaP, GaP at 1.9 Å", "on_the_relaxed_bare_face": "each element's outermost atom lies at a depth of 0.0 Å for P and 0.6 Å for Ga", "hse06_gap_eV": 2.21, "r2scan_rvv10_gap_without_spin_orbit_coupling_eV": 1.79, "spin_orbit_coupling_included": true, "bare_ionisation_energy_eV": 5.75, "bare_electron_affinity_eV": 3.54}, "film": {"formula": "Ga2AsP", "space_group": "P-4m2", "lattice_lengths_A": [3.912, 3.912, 5.561], "face": "(100)", "cells_in_the_ending": 1, "outer_planes_before_relaxing": "GaP, GaAs at 2.0 Å", "on_the_relaxed_bare_face": "each element's outermost atom lies at a depth of 0.0 Å for P, 0.6 Å for Ga and 2.2 Å for As", "note": "The lattice lengths are the unstrained crystal's, and the bare levels the strained film's.", "hse06_gap_eV": 1.76, "r2scan_rvv10_gap_without_spin_orbit_coupling_eV": 1.45, "spin_orbit_coupling_included": true, "bare_ionisation_energy_eV": 5.34, "bare_electron_affinity_eV": 3.59}, "fit": "1 cell of Ga₂AsP(100) on 1 of GaP(110), with [010] along [1-10], in 20.9 Å² and 44 atoms; the film is strained by −1.8% and −2.3% in the plane and +1.3% along its normal", "values": {"valence_offset_eV": 0.37, "conduction_offset_eV": -0.08, "work_of_separation_J_per_m2": 2.13, "shortest_distance_across_A": 2.34, "interface_dipole_eV": -0.03, "alignment": "between types I and II, as the two conduction edges are nearly level"}, "standard_errors": {}, "definitions": {"valence_offset_eV": "The film's valence edge less the substrate's.", "conduction_offset_eV": "The film's conduction edge less the substrate's.", "work_of_separation_J_per_m2": "The energy to part the interface into two relaxed slabs, with the film still strained.", "shortest_distance_across_A": "The shortest distance between an atom of the substrate and one of the film.", "interface_dipole_eV": "How far joining raises the film's levels against the substrate's, from where a common vacuum level puts them."}, "search": ["the learned potential PET-MAD, with D3's dispersion, relaxed 32 placings of 2 pairs of endings, and has a work of separation of 2.06 J/m² for this one", "GaP ends, before relaxing and in one cell of its face, in GaP, GaP at 1.9 Å", "Ga₂AsP ends, before relaxing and in one cell of its face, in GaP, GaAs at 2.0 Å", "Ga₂AsP's indices are on its ordered cell's axes, and its (100) is the (110) face of its parent zincblende"], "other_endings": ["in the same DFT with Ga₂AsP ending in GaAs, GaP at 2.0 Å, which ranks 0.23 J/m² behind: valence offset +0.38 eV, conduction offset −0.08 eV, dipole −0.06 eV and work of separation 1.90 J/m², with a bare ionisation energy of 5.32 eV for Ga₂AsP and Ga–P nearest across (its joined cell's furthest atom, of Ga, moved 0.06 Å)"], "bonding": "shortest distance across 2.34 Å (Ga–P, the film's atom first); contacts within 1.17 times their covalent radii and 0.7 Å of both atoms' shortest: Ga–P 4.8 per nm² at 2.34 Å, P–Ga 4.8 per nm² at 2.35 Å", "structure": {"cell_A": [[3.843, 0.0, 0.0], [0.0, 5.434, 0.0], [0.0, 0.0, 56.0]], "symbols": "Ga P Ga P Ga P Ga P Ga P Ga P Ga P Ga P Ga P Ga P Ga As Ga P Ga As Ga P Ga As Ga P Ga As Ga P Ga As Ga P Ga As Ga P", "substrate_atoms": 20, "positions_from_the_learned_potential_A": [[1.92, 2.34, 7.87], [3.84, 1.2, 7.27], [3.84, 0.0, 9.32], [1.92, 4.08, 9.41], [1.92, 2.7, 11.34], [3.84, 1.34, 11.3], [0.0, 0.0, 13.24], [1.92, 4.08, 13.24], [1.92, 2.72, 15.16], [0.0, 1.36, 15.16], [0.0, 0.0, 17.08], [1.92, 4.08, 17.08], [1.92, 2.72, 19.0], [0.0, 1.36, 19.0], [0.0, 0.0, 20.92], [1.92, 4.08, 20.91], [1.93, 2.72, 22.82], [0.01, 1.36, 22.84], [0.01, 5.43, 24.75], [1.93, 4.08, 24.73], [0.01, 5.08, 47.97], [1.93, 3.89, 48.73], [1.94, 2.71, 46.57], [0.01, 1.36, 46.4], [0.02, 0.06, 44.43], [1.94, 4.05, 44.5], [1.94, 2.71, 42.49], [0.02, 1.37, 42.48], [0.01, 0.07, 40.5], [1.94, 4.08, 40.51], [1.94, 2.71, 38.52], [0.02, 1.37, 38.52], [0.01, 0.07, 36.54], [1.94, 4.08, 36.54], [1.94, 2.71, 34.56], [0.02, 1.37, 34.56], [0.01, 0.07, 32.58], [1.94, 4.08, 32.58], [1.93, 2.71, 30.59], [0.01, 1.37, 30.61], [0.01, 0.08, 28.64], [1.93, 4.08, 28.61], [1.93, 2.71, 26.62], [0.01, 1.36, 26.67]], "relaxed_positions_A": [[1.92, 2.34, 7.87], [3.84, 1.2, 7.27], [3.84, 0.0, 9.32], [1.92, 4.08, 9.41], [1.92, 2.7, 11.34], [3.84, 1.34, 11.3], [0.0, 0.0, 13.24], [1.92, 4.08, 13.24], [1.92, 2.72, 15.16], [0.0, 1.36, 15.16], [0.0, 0.0, 17.08], [1.92, 4.08, 17.08], [1.92, 2.72, 19.0], [0.0, 1.36, 19.0], [0.0, 0.0, 20.92], [1.92, 4.08, 20.91], [1.93, 2.72, 22.82], [0.01, 1.36, 22.84], [0.01, 5.43, 24.75], [1.93, 4.08, 24.73], [0.01, 5.08, 47.97], [1.93, 3.89, 48.73], [1.94, 2.71, 46.57], [0.01, 1.36, 46.4], [0.02, 0.06, 44.43], [1.94, 4.05, 44.5], [1.94, 2.71, 42.49], [0.02, 1.37, 42.48], [0.01, 0.07, 40.5], [1.94, 4.08, 40.51], [1.94, 2.71, 38.52], [0.02, 1.37, 38.52], [0.01, 0.07, 36.54], [1.94, 4.08, 36.54], [1.94, 2.71, 34.56], [0.02, 1.37, 34.56], [0.01, 0.07, 32.58], [1.94, 4.08, 32.58], [1.93, 2.71, 30.59], [0.01, 1.37, 30.61], [0.01, 0.08, 28.64], [1.93, 4.08, 28.61], [1.93, 2.71, 26.62], [0.01, 1.36, 26.67]], "largest_force_eV_per_A": 0.068}, "run_times": ["structure search with the learned potential PET-MAD and D3 (44 atoms): 110 s on 16 vCPUs (AMD EPYC).", "r²SCAN+rVV10 potentials and edges of a bulk crystal in our DFT code, 2 runs (2 to 4 atoms): 3 to 7 s each on 16 vCPUs (AMD EPYC, Intel Xeon).", "HSE06 band edges of a bulk crystal in our DFT code, 2 runs (2 to 4 atoms): 6 to 8 s each on 16 vCPUs (AMD EPYC, Intel Xeon).", "r²SCAN+rVV10 relaxation of a slab in our DFT code, 5 runs (20 to 44 atoms): 25 to 63 s each on 16 vCPUs (Intel Xeon).", "r²SCAN+rVV10 single point of a slab in our DFT code, 5 runs (20 to 44 atoms): 21 to 77 s each on 16 vCPUs (AMD EPYC, Intel Xeon)."]}